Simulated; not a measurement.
{"material": "amorphous Si₆₉La₃₁ oxide", "family": "silicate, aluminate and oxynitride glasses", "design": {"Al": 0, "Mg": 0, "Sr": 0, "La": 31, "Y": 0, "Sc": 0, "Ta": 0, "Ti": 0, "nitrogen": 0}, "nominal_atomic_percent": {"Si": 24.25, "La": 10.9, "O": 64.85}, "method": "One small cell of this glass, which a learned potential quenched from the melt. r²SCAN in the DFT code relaxed the atoms without spin, in a cell whose volume the potential had set, and HSE06 was run on the result. A gap lies between a cell's highest filled and lowest empty levels at Γ, so tail and defect states count. The formation energy is from the elements' crystals and O₂ and N₂ molecules, with no correction. The quench is many orders of magnitude faster than any real melt's, and the glass has no hydrogen or pores, so a deposited film may be denser or lighter. This composition may crystallise or unmix when it is really melted.", "check_against_measurements": "None of these values has been checked against measurements.", "atoms_in_the_cell": {"La": 8, "O": 50, "Si": 19}, "shows_crystalline_order": false, "formation_energy_ev_per_atom": -3.176, "r2scan_gap_ev": 4.179, "hse06_gap_ev": 5.986, "relaxation": {"converged": true, "steps": 7, "energy_change_ev": -0.149, "largest_force_left_ev_per_angstrom": 0.051}, "structure_from_the_learned_potential": {"cubic_cell_side_angstrom": 10.502, "positions_angstrom": {"La": [[2.716, 7.272, 5.65], [3.13, 7.692, 9.376], [8.48, 7.551, 2.724], [2.097, 0.764, 8.027], [7.55, 6.955, 9.82], [7.683, 0.564, 5.045], [9.687, 5.611, 6.241], [6.185, 3.265, 8.064]], "O": [[5.715, 7.906, 8.702], [9.169, 7.648, 8.193], [0.385, 7.655, 5.302], [3.806, 6.811, 0.884], [7.922, 6.425, 4.724], [1.641, 5.168, 6.098], [8.874, 1.326, 0.555], [1.395, 6.018, 1.829], [6.928, 5.066, 6.671], [0.038, 2.014, 9.139], [7.053, 0.7, 2.384], [9.927, 4.25, 4.444], [6.424, 4.702, 9.95], [4.27, 9.092, 4.542], [7.887, 1.911, 8.607], [3.808, 8.815, 7.182], [1.265, 10.12, 5.269], [4.228, 2.023, 8.966], [3.381, 10.211, 9.688], [1.012, 9.211, 8.074], [5.912, 4.708, 4.184], [9.534, 6.56, 0.781], [0.435, 4.289, 0.05], [0.98, 2.048, 4.032], [5.686, 1.936, 5.742], [9.469, 9.616, 6.485], [3.363, 5.898, 7.785], [3.834, 3.612, 6.598], [6.302, 9.15, 6.292], [7.22, 8.854, 0.982], [7.384, 3.283, 1.499], [1.189, 6.672, 9.744], [3.013, 1.359, 5.626], [5.005, 4.184, 1.766], [5.765, 0.585, 0.256], [3.53, 5.701, 3.372], [7.008, 5.986, 1.581], [5.411, 6.93, 5.294], [9.682, 4.439, 8.231], [2.749, 0.248, 3.186], [9.305, 10.184, 9.07], [9.367, 1.913, 5.634], [9.479, 9.515, 3.905], [4.828, 9.569, 2.023], [3.946, 3.101, 3.964], [9.03, 2.061, 3.119], [2.665, 8.09, 2.897], [6.801, 8.902, 3.814], [1.779, 3.588, 8.257], [5.606, 0.003, 8.258]], "Si": [[4.218, 2.494, 5.448], [10.389, 9.192, 5.175], [1.949, 0.86, 4.452], [0.302, 3.671, 9.052], [0.479, 5.908, 0.447], [6.453, 4.56, 1.077], [2.631, 4.582, 7.228], [4.588, 4.433, 3.29], [8.084, 1.89, 1.828], [6.576, 5.724, 5.259], [2.866, 6.609, 2.138], [9.062, 1.247, 9.437], [5.752, 8.478, 4.911], [5.354, 9.044, 7.64], [3.633, 9.406, 3.054], [4.743, 0.606, 9.523], [9.977, 2.669, 4.342], [9.89, 9.075, 8.02], [6.271, 10.068, 1.426]]}}, "structure_relaxed_by_dft": {"cubic_cell_side_angstrom": 10.502, "positions_angstrom": {"La": [[2.762, 7.192, 5.64], [3.104, 7.701, 9.376], [8.521, 7.536, 2.696], [2.097, 0.774, 8.05], [7.531, 6.996, 9.814], [7.712, 0.523, 4.988], [9.691, 5.612, 6.261], [6.19, 3.288, 8.076]], "O": [[5.712, 8.028, 8.716], [9.19, 7.625, 8.214], [0.454, 7.664, 5.37], [3.824, 6.808, 0.856], [7.947, 6.424, 4.692], [1.641, 5.154, 6.111], [8.909, 1.276, 0.594], [1.404, 6.012, 1.798], [6.975, 5.064, 6.662], [0.02, 1.982, 9.138], [7.017, 0.706, 2.373], [9.918, 4.21, 4.461], [6.426, 4.75, 9.951], [4.292, 9.05, 4.504], [7.861, 1.943, 8.701], [3.766, 8.804, 7.162], [1.267, 10.148, 5.32], [4.253, 2.122, 9.08], [3.372, 10.252, 9.683], [0.984, 9.255, 8.204], [5.908, 4.711, 4.205], [9.57, 6.593, 0.741], [0.366, 4.263, 0.055], [0.951, 2.007, 4.003], [5.691, 1.988, 5.725], [9.488, 9.592, 6.517], [3.39, 5.9, 7.749], [3.822, 3.606, 6.625], [6.271, 9.203, 6.273], [7.238, 8.85, 1.007], [7.391, 3.264, 1.431], [1.227, 6.572, 9.689], [3.018, 1.379, 5.602], [5.026, 4.193, 1.758], [5.819, 0.525, 0.182], [3.547, 5.718, 3.35], [7.043, 5.967, 1.62], [5.446, 6.931, 5.321], [9.673, 4.388, 8.192], [2.739, 0.214, 3.193], [9.194, 10.164, 9.076], [9.373, 1.852, 5.636], [9.523, 9.48, 3.94], [4.815, 9.577, 1.988], [3.919, 3.147, 3.97], [8.958, 2.048, 3.163], [2.662, 8.091, 2.837], [6.82, 8.884, 3.809], [1.764, 3.596, 8.283], [5.47, 0.122, 8.157]], "Si": [[4.218, 2.525, 5.444], [10.419, 9.184, 5.222], [1.947, 0.852, 4.453], [0.27, 3.651, 9.055], [0.483, 5.884, 0.414], [6.475, 4.57, 1.066], [2.619, 4.575, 7.257], [4.606, 4.448, 3.282], [8.072, 1.88, 1.825], [6.614, 5.726, 5.253], [2.881, 6.601, 2.095], [9.04, 1.228, 9.47], [5.776, 8.471, 4.902], [5.304, 9.114, 7.615], [3.64, 9.384, 3.036], [4.722, 0.658, 9.52], [9.964, 2.641, 4.355], [9.87, 9.07, 8.065], [6.269, 10.061, 1.407]]}}, "run_times": ["a learned potential's quench at 7 K/ps in LAMMPS, 4 melts to a run, 4 runs (401 atoms): 2,485 to 4,068 s each on 4 vCPUs (AMD EPYC, Intel Xeon).", "a learned potential's quench of 6 small cells in LAMMPS (77 atoms): 223 s on 4 vCPUs (AMD EPYC).", "r²SCAN relaxation, 6 runs (77 to 82 atoms): 29 to 122 s each on 16 vCPUs (AMD EPYC, Intel Xeon).", "r²SCAN single point, 6 runs (77 to 82 atoms): 6 to 24 s each on 16 vCPUs (AMD EPYC, Intel Xeon).", "HSE06 single point, 6 runs (77 to 82 atoms): 16 to 36 s each on 16 vCPUs (AMD EPYC, Intel Xeon)."]}